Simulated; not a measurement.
{"material": "amorphous Si₅₁Mg₄₀Ta₉ oxide", "family": "silicate, aluminate and oxynitride glasses", "design": {"Al": 0, "Mg": 40, "Sr": 0, "La": 0, "Y": 0, "Sc": 0, "Ta": 9, "Ti": 0, "nitrogen": 0}, "nominal_atomic_percent": {"Si": 19.28, "Mg": 15.12, "Ta": 3.4, "O": 62.19}, "method": "One small cell of this glass, which a learned potential quenched from the melt. r²SCAN in the DFT code relaxed the atoms without spin, in a cell whose volume the potential had set, and HSE06 was run on the result. A gap lies between a cell's highest filled and lowest empty levels at Γ, so tail and defect states count. The formation energy is from the elements' crystals and O₂ and N₂ molecules, with no correction. The quench is many orders of magnitude faster than any real melt's, and the glass has no hydrogen or pores, so a deposited film may be denser or lighter. This composition may crystallise or unmix when it is really melted.", "check_against_measurements": "None of these values has been checked against measurements.", "atoms_in_the_cell": {"Mg": 12, "O": 49, "Si": 16, "Ta": 2}, "shows_crystalline_order": false, "formation_energy_ev_per_atom": -2.918, "r2scan_gap_ev": 4.616, "hse06_gap_ev": 5.717, "relaxation": {"converged": true, "steps": 6, "energy_change_ev": -0.084, "largest_force_left_ev_per_angstrom": 0.044}, "structure_from_the_learned_potential": {"cubic_cell_side_angstrom": 10.155, "positions_angstrom": {"Mg": [[0.887, 4.911, 3.82], [6.383, 4.99, 4.771], [8.945, 0.053, 1.126], [4.809, 5.945, 9.052], [6.13, 7.576, 6.5], [1.093, 1.721, 4.767], [2.996, 9.927, 5.474], [8.384, 10.093, 4.598], [8.285, 6.377, 0.144], [1.369, 5.629, 9.739], [9.933, 8.096, 2.92], [8.673, 3.447, 9.904]], "O": [[9.45, 1.573, 7.644], [8.381, 4.919, 8.681], [6.6, 2.619, 0.114], [7.366, 0.789, 6.076], [5.355, 1.024, 1.751], [4.788, 10.074, 6.07], [9.32, 1.786, 4.986], [4.355, 5.966, 0.782], [7.041, 8.243, 4.862], [2.475, 5.41, 2.764], [6.532, 9.096, 7.72], [6.846, 5.774, 6.51], [0.598, 4.03, 0.312], [5.005, 3.578, 2.055], [7.903, 9.252, 10.011], [3.124, 9.827, 1.338], [4.448, 4.397, 4.714], [10.102, 7.125, 9.655], [0.399, 6.721, 4.352], [2.251, 0.414, 3.776], [4.4, 7.033, 7.302], [1.654, 2.106, 8.623], [5.72, 6.288, 3.362], [2.209, 8.072, 5.847], [10.022, 7.678, 6.965], [1.854, 3.504, 4.829], [0.679, 9.645, 8.611], [10.043, 9.113, 4.724], [6.542, 7.06, 9.372], [9.992, 3.465, 2.727], [5.984, 1.505, 7.999], [8.141, 4.624, 1.245], [1.714, 1.867, 1.715], [0.554, 9.583, 1.9], [8.337, 7.171, 2.109], [2.014, 7.268, 8.297], [2.506, 5.553, 6.179], [4.072, 2.538, 9.401], [8.108, 4.715, 4.007], [7.733, 3.335, 6.661], [2.81, 4.717, 8.844], [3.458, 3.149, 6.896], [7.376, 2.554, 2.638], [1.564, 0.723, 6.426], [5.279, 8.662, 2.297], [5.88, 4.194, 8.346], [9.426, 1.881, 0.683], [7.925, 9.631, 2.783], [5.203, 9.369, 9.928]], "Si": [[4.72, 9.773, 1.267], [0.538, 7.862, 5.475], [0.521, 8.014, 8.44], [0.461, 2.79, 1.308], [2.889, 3.171, 8.445], [2.862, 6.934, 6.916], [1.894, 0.296, 2.2], [0.828, 0.945, 7.826], [8.522, 1.972, 6.35], [3.125, 4.123, 5.615], [7.309, 4.658, 7.543], [6.588, 8.683, 9.349], [6.038, 0.314, 6.937], [6.074, 2.44, 1.686], [8.348, 3.926, 2.669], [5.597, 2.692, 8.977]], "Ta": [[6.893, 7.972, 3.032], [4.28, 5.294, 2.467]]}}, "structure_relaxed_by_dft": {"cubic_cell_side_angstrom": 10.155, "positions_angstrom": {"Mg": [[0.929, 4.905, 3.839], [6.319, 5.0, 4.743], [8.933, 0.067, 1.13], [4.82, 5.962, 9.037], [6.167, 7.559, 6.5], [1.106, 1.701, 4.758], [3.003, 9.907, 5.479], [8.39, 10.087, 4.584], [8.267, 6.387, 0.158], [1.412, 5.633, 9.76], [9.928, 8.084, 2.941], [8.691, 3.469, 9.903]], "O": [[9.478, 1.561, 7.651], [8.389, 4.925, 8.66], [6.606, 2.589, 0.097], [7.39, 0.757, 6.086], [5.349, 1.042, 1.779], [4.814, 10.045, 6.045], [9.335, 1.757, 4.992], [4.283, 6.039, 0.751], [7.082, 8.221, 4.862], [2.474, 5.44, 2.755], [6.541, 9.084, 7.723], [6.837, 5.747, 6.496], [0.589, 4.047, 0.321], [4.991, 3.608, 2.004], [7.913, 9.249, 10.013], [3.115, 9.857, 1.31], [4.437, 4.382, 4.72], [10.117, 7.115, 9.669], [0.383, 6.699, 4.375], [2.27, 0.382, 3.778], [4.409, 7.027, 7.283], [1.654, 2.099, 8.65], [5.661, 6.323, 3.327], [2.2, 8.054, 5.861], [10.022, 7.683, 6.985], [1.858, 3.483, 4.83], [0.705, 9.632, 8.625], [10.05, 9.107, 4.728], [6.527, 7.079, 9.393], [9.968, 3.515, 2.74], [5.978, 1.503, 7.971], [8.118, 4.648, 1.224], [1.68, 1.887, 1.786], [0.55, 9.588, 1.914], [8.316, 7.187, 2.108], [2.03, 7.238, 8.311], [2.503, 5.525, 6.192], [4.082, 2.516, 9.4], [8.042, 4.741, 3.997], [7.761, 3.313, 6.66], [2.828, 4.695, 8.867], [3.431, 3.117, 6.901], [7.363, 2.587, 2.624], [1.586, 0.724, 6.431], [5.276, 8.682, 2.276], [5.887, 4.175, 8.333], [9.42, 1.902, 0.699], [7.909, 9.644, 2.781], [5.217, 9.414, 9.92]], "Si": [[4.721, 9.802, 1.258], [0.523, 7.852, 5.489], [0.541, 8.004, 8.453], [0.445, 2.816, 1.332], [2.897, 3.15, 8.454], [2.864, 6.917, 6.914], [1.895, 0.3, 2.206], [0.852, 0.929, 7.834], [8.545, 1.939, 6.361], [3.13, 4.098, 5.618], [7.319, 4.635, 7.525], [6.593, 8.702, 9.359], [6.048, 0.29, 6.926], [6.068, 2.459, 1.674], [8.324, 3.96, 2.668], [5.604, 2.676, 8.968]], "Ta": [[6.891, 7.998, 3.027], [4.264, 5.323, 2.408]]}}, "run_times": ["a learned potential's quench at 7 K/ps in LAMMPS, 4 melts to a run, 4 runs (400 to 402 atoms): 4,869 to 4,995 s each on 4 vCPUs (AMD EPYC).", "a learned potential's quench of 6 small cells in LAMMPS (79 atoms): 260 s on 4 vCPUs (Intel Xeon).", "r²SCAN relaxation, 6 runs (79 to 83 atoms): 21 to 99 s each on 16 vCPUs (AMD EPYC, Intel Xeon).", "r²SCAN single point, 6 runs (79 to 83 atoms): 5 to 10 s each on 16 vCPUs (AMD EPYC, Intel Xeon).", "HSE06 single point, 6 runs (79 to 83 atoms): 15 to 30 s each on 16 vCPUs (AMD EPYC)."]}